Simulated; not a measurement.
{"series": "Single impacts of Ar at 14 eV on graphite(0001), aimed at point 4 of an evenly scattered sequence", "what_changes": "the angle from the normal", "about": "These values are gathered from the members' own records, and the series may have further members that aren't given here. A pair of members is compared in the methods that have both. The methods disagree on it if two put it in opposite orders, each by more than any stated margin, and it's otherwise too close to tell if one is within that margin. Signs are counted likewise. A percentage is null where the mean size is within the margin. Agreement between methods doesn't show that they're right.", "quantities": [{"quantity": "the share of its energy that the projectile takes away, in %", "methods_and_checks": ["Each value is from one trajectory of a neutral atom into a slab at rest, by Born–Oppenheimer dynamics in VASP in the functional that is named. In r²SCAN this method passed our check against measured scattering and trapping of noble gases on graphite, which doesn't test damage or sputtering. The periodic cells are small, which can change what leaves and the damage. Such cells were tested against much larger ones with Ar, on a learned potential. Where either cell lost an atom off its top, both lost as many in about 70%. The counts of broken bonds differed by 28% of their mean. Bonds are judged by distance."], "members": [{"member": "45°", "note": "In r²SCAN: The Ar is reflected, and keeps 6.29 eV (44.9% of its energy). Nothing else leaves within 174 fs. No bond is left broken or new. Its own record lists a doubt.", "r²SCAN": 44.9}, {"member": "60°", "note": "In r²SCAN: The Ar is reflected, and keeps 9.65 eV (68.9% of its energy). Nothing else leaves within 197 fs. No bond is left broken or new. Its own record lists a doubt.", "r²SCAN": 68.9}]}, {"quantity": "the projectile's greatest depth beneath the host's highest atom, in Å", "methods_and_checks": ["Each value is from one trajectory of a neutral atom into a slab at rest, by Born–Oppenheimer dynamics in VASP in the functional that is named. In r²SCAN this method passed our check against measured scattering and trapping of noble gases on graphite, which doesn't test damage or sputtering."], "members": [{"member": "45°", "note": "Its own record lists a doubt.", "r²SCAN": -1.61}, {"member": "60°", "note": "Its own record lists a doubt.", "r²SCAN": -1.9}]}, {"quantity": "the greatest kinetic energy of any of the slab's atoms, in eV", "methods_and_checks": ["Each value is from one trajectory of a neutral atom into a slab at rest, by Born–Oppenheimer dynamics in VASP in the functional that is named. In r²SCAN this method passed our check against measured scattering and trapping of noble gases on graphite, which doesn't test damage or sputtering."], "members": [{"member": "45°", "note": "Its own record lists a doubt.", "r²SCAN": 1.36}, {"member": "60°", "note": "Its own record lists a doubt.", "r²SCAN": 0.75}]}, {"quantity": "the potential energy at the step with the greatest force on the projectile, in eV", "methods_and_checks": ["Single points in VASP on structures from one r²SCAN trajectory for each member, counted from the slab at rest and the projectile far away. All the methods share those structures, and what an impact leaves is partly chance, so their agreement doesn't make a jump between members a trend. No such energy has been checked against a measurement."], "members": [{"member": "45°", "note": "Its own record lists a doubt.", "r²SCAN": 5.36, "r²SCAN+rVV10": 5.18, "PBEsol": 4.88, "RPBE": 5.68}, {"member": "60°", "note": "Its own record lists a doubt.", "r²SCAN": 3.01, "r²SCAN+rVV10": 2.86, "PBEsol": 2.73, "RPBE": 3.29}], "agreement": {"margin": 0.2, "all methods": {"on_each_member's_sign": {"agree": 2, "disagree": 0}, "on_each_pair's_order": {"agree": 1, "disagree": 0}}, "r²SCAN+rVV10 against r²SCAN": {"on_each_member's_sign": {"agree": 2, "disagree": 0}, "on_each_pair's_order": {"agree": 1, "disagree": 0}, "mean_difference": -0.165, "mean_absolute_difference_as_percent_of_the_mean_size": 3.9, "mean_absolute_difference_in_changes_between_members_as_percent_of_their_mean_size": 1.3}, "PBEsol against r²SCAN": {"on_each_member's_sign": {"agree": 2, "disagree": 0}, "on_each_pair's_order": {"agree": 1, "disagree": 0}, "mean_difference": -0.38, "mean_absolute_difference_as_percent_of_the_mean_size": 9.1, "mean_absolute_difference_in_changes_between_members_as_percent_of_their_mean_size": 8.5}, "RPBE against r²SCAN": {"on_each_member's_sign": {"agree": 2, "disagree": 0}, "on_each_pair's_order": {"agree": 1, "disagree": 0}, "mean_difference": 0.3, "mean_absolute_difference_as_percent_of_the_mean_size": 7.2, "mean_absolute_difference_in_changes_between_members_as_percent_of_their_mean_size": 1.7}}}]}